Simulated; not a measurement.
{"material": "F-43m BAs(110) on Pnma Mg₂SiO₄(010)", "family": "junctions of semiconductors and insulators", "design": {"substrate": "Mg2SiO4", "film": "BAs", "fit": 1}, "method": "One abrupt interface between two stoichiometric slabs in vacuum, at 0 K, with the film strained to the substrate. Indices are on the axes of each space group's standard setting. Each crystal was relaxed beforehand in r²SCAN+rVV10 in VASP. The learned potential PET-MAD ranked its faces and endings, and with D3 chose the arrangement, and but for magnetic metals and some other magnets set the film's thinning and inner displacements and each slab's far face, which DFT holds as they are. r²SCAN+rVV10 in our DFT code (PAW, 480 eV, dipole correction) relaxed up to 6 Å on each side of the interface, and the same atoms of each slab alone, for up to three pairs of endings. The values are those of the pair with the highest work of separation less the cost of its two cuts, which is the potential's less what the bare slabs gain in DFT. Band edges are those of the unstrained bulk crystals in HSE06, plus any spin–orbit shift from r²SCAN in VASP, lined up by the atoms' potentials in each slab's middle, and followed to the interface along any field there.", "check_against_measurements": {"summary": "The valence offsets were compared with published measurements on 103 pairs, whatever face was measured, and the conduction offsets on 40, many of them derived from measured gaps. They were 0.91 and 0.93 eV off (root mean square). Half of the valence offsets were within 0.38 eV, but 19 missed by over 1 eV, and the worst by 3.9 eV. Sorted afterwards, those with a face that is said to be made neutral by a partly filled plane, or with a warning of a field, did no better than predicting no change, and those with a gap of over 6 eV were about 1.2 eV off. The work and the dipole are unchecked. About a fifth of the library was added after this comparison: most of its magnets, ordered alloys and semimetals, every crystal of over 24 atoms, and those with Pr, Nd or a noble gas.", "properties": {"valence offset": {"bar": "missed, with a mean error in a change of 0.92 eV, against a bar of 0.35 and 1.76 for predicting no change", "least_change_taken_as_resolved": "0.95 eV"}, "conduction offset": {"bar": "missed, with a mean error in a change of 0.70 eV, against a bar of 0.35 and 1.42 for predicting no change", "least_change_taken_as_resolved": "0.95 eV"}}}, "known_limit": "Our DFT code often warns that a k-mesh, which is shifted off Γ, lacks the crystal's symmetry. For 107 bulk crystals with that warning, the HSE06 gaps were within 0.1 eV of VASP's. Its effect on the slabs is untested.", "warnings": ["Only those faces of Mg₂SiO₄ that have small cells were tried, so it may have one of lower energy.", "Nothing tests how far the two crystals would react in time, or whether this interface could be grown. Other faces, endings or oxygen contents can give very different values."], "caution": "Some of these results are doubtful; see the notes after them.", "substrate": {"formula": "Mg2SiO4", "space_group": "Pnma", "lattice_lengths_A": [10.116, 5.941, 4.739], "face": "(010)", "cells_in_the_ending": 1, "outer_planes_before_relaxing": "MgO₂, Mg₂Si₂O₄ at 1.5 Å, Mg₂O₂ at 2.9 Å (the cut goes through a plane of Mg₂O₄, and leaves it partly filled, with MgO₂)", "on_the_relaxed_bare_face": "each element's outermost atom lies at a depth of 0.0 Å for O, 0.2 Å for Mg and 1.3 Å for Si", "hse06_gap_eV": 6.78, "r2scan_rvv10_gap_without_spin_orbit_coupling_eV": 5.67, "spin_orbit_coupling_included": false, "bare_ionisation_energy_eV": 7.77, "bare_electron_affinity_eV": 0.98}, "film": {"formula": "BAs", "space_group": "F-43m", "lattice_lengths_A": [4.78, 4.78, 4.78], "face": "(110)", "cells_in_the_ending": 1, "outer_planes_before_relaxing": "BAs, BAs at 1.7 Å", "on_the_relaxed_bare_face": "each element's outermost atom lies at a depth of 0.0 Å for As and 0.5 Å for B", "note": "The lattice lengths are the unstrained crystal's, and the bare levels the strained film's.", "hse06_gap_eV": 1.75, "r2scan_rvv10_gap_without_spin_orbit_coupling_eV": 1.34, "spin_orbit_coupling_included": true, "bare_ionisation_energy_eV": 5.41, "bare_electron_affinity_eV": 3.66}, "fit": "3 cells of BAs(110) on 1 of Mg₂SiO₄(010), with [001] along [001], in 47.9 Å² and 182 atoms; the film is strained by −0.2% and −0.9% in the plane and +0.4% along its normal", "values": {"valence_offset_eV": 3.87, "conduction_offset_eV": -1.16, "work_of_separation_J_per_m2": 1.36, "shortest_distance_across_A": 1.45, "interface_dipole_eV": 1.52, "alignment": "straddling (type I), with the lower conduction edge in BAs and the higher valence edge in BAs"}, "standard_errors": {}, "definitions": {"valence_offset_eV": "The film's valence edge less the substrate's.", "conduction_offset_eV": "The film's conduction edge less the substrate's.", "work_of_separation_J_per_m2": "The energy to part the interface into two relaxed slabs, with the film still strained.", "shortest_distance_across_A": "The shortest distance between an atom of the substrate and one of the film.", "interface_dipole_eV": "How far joining raises the film's levels against the substrate's, from where a common vacuum level puts them."}, "search": ["the learned potential PET-MAD, with D3's dispersion, relaxed 32 placings, and has a work of separation of 1.42 J/m² for this one", "Mg₂SiO₄ ends, before relaxing and in one cell of its face, in MgO₂, Mg₂Si₂O₄ at 1.5 Å, Mg₂O₂ at 2.9 Å (the cut goes through a plane of Mg₂O₄, and leaves it partly filled, with MgO₂)", "BAs ends, before relaxing and in one cell of its face, in BAs, BAs at 1.7 Å"], "other_endings": [], "bonding": "shortest distance across 1.45 Å (B–O, the film's atom first); contacts within 1.17 times their covalent radii and 0.7 Å of both atoms' shortest: B–O 4.2 per nm² at 1.45–1.54 Å, As–Mg 6.3 per nm² at 2.48–2.93 Å", "structure": {"cell_A": [[4.739, 0.0, 0.0], [0.0, 10.116, 0.0], [0.0, 0.0, 57.6]], "symbols": "Mg O O Mg Mg Si Si O O O O O O Mg Mg O O Mg Mg Si Si O O O O O O Mg Mg O O Mg Mg Si Si O O O O O O Mg Mg O O Mg Mg Si Si O O O O O O Mg Mg O O Mg Mg Si Si O O O O O O Mg Mg O O Mg Mg Si Si O O O O O O Mg Mg O O Mg Mg Si Si O O O O O O Mg B As B As B As B As B As B As B As B As B As B As B As B As B As B As B As B As B As B As B As B As B As B As B As B As B As B As B As B As B As B As B As B As B As B As B As B As B As B As B As B As B As B As", "substrate_atoms": 98, "positions_from_the_learned_potential_A": [[2.09, 5.65, 6.89], [1.82, 7.7, 7.05], [1.06, 3.77, 6.75], [0.11, 7.46, 8.47], [2.24, 2.26, 8.14], [2.21, 9.01, 8.01], [0.25, 4.17, 8.07], [0.85, 5.67, 8.38], [1.59, 0.41, 7.86], [3.81, 9.07, 8.14], [3.36, 4.26, 8.01], [0.95, 3.33, 9.32], [1.42, 8.57, 9.44], [0.12, 0.09, 9.39], [2.31, 5.0, 9.67], [3.62, 6.71, 9.85], [3.43, 1.7, 9.76], [0.03, 2.77, 11.09], [2.36, 7.91, 11.08], [2.75, 0.95, 11.06], [4.37, 5.99, 11.11], [3.67, 4.49, 11.09], [3.48, 9.59, 11.07], [1.13, 0.96, 11.04], [1.24, 5.96, 11.12], [3.43, 1.65, 12.39], [3.68, 6.71, 12.39], [2.37, 5.06, 12.58], [0.0, 0.0, 12.58], [1.31, 8.46, 12.76], [1.06, 3.4, 12.76], [4.7, 7.32, 14.06], [2.41, 2.26, 14.06], [2.02, 9.16, 14.06], [0.35, 4.11, 14.06], [1.05, 5.61, 14.06], [1.32, 0.55, 14.06], [3.64, 9.19, 14.06], [3.47, 4.13, 14.06], [1.06, 3.4, 15.36], [1.31, 8.46, 15.36], [0.0, 0.0, 15.55], [2.37, 5.06, 15.55], [3.68, 6.71, 15.73], [3.43, 1.65, 15.73], [0.04, 2.8, 17.03], [2.33, 7.85, 17.03], [2.72, 0.95, 17.03], [4.39, 6.01, 17.03], [3.69, 4.51, 17.03], [3.42, 9.57, 17.03], [1.1, 0.93, 17.03], [1.27, 5.98, 17.03], [3.43, 1.65, 18.33], [3.68, 6.71, 18.33], [2.37, 5.06, 18.52], [0.0, 0.0, 18.52], [1.31, 8.46, 18.7], [1.06, 3.4, 18.7], [4.7, 7.32, 20.0], [2.41, 2.26, 20.0], [2.02, 9.16, 20.0], [0.35, 4.11, 20.0], [1.05, 5.61, 20.0], [1.32, 0.55, 20.0], [3.64, 9.19, 20.0], [3.47, 4.13, 20.0], [1.06, 3.4, 21.3], [1.31, 8.46, 21.3], [0.0, 0.0, 21.49], [2.37, 5.06, 21.49], [3.68, 6.71, 21.67], [3.43, 1.65, 21.67], [0.05, 2.78, 22.97], [2.31, 7.89, 23.03], [2.72, 0.96, 22.97], [4.38, 5.99, 22.96], [3.69, 4.5, 22.95], [3.41, 9.58, 22.98], [1.11, 0.94, 22.96], [1.26, 5.98, 23.0], [3.47, 1.7, 24.23], [3.66, 6.66, 24.27], [2.37, 5.03, 24.47], [4.7, 0.05, 24.56], [1.28, 8.45, 24.73], [1.08, 3.45, 24.67], [4.68, 7.43, 25.81], [2.46, 2.26, 25.88], [2.02, 9.3, 25.97], [0.34, 4.06, 25.99], [1.0, 5.58, 26.07], [1.42, 0.65, 25.79], [3.59, 9.09, 25.85], [3.47, 4.09, 25.92], [1.05, 3.13, 27.2], [1.3, 8.67, 27.32], [2.29, 5.58, 27.55], [2.63, 0.84, 50.32], [1.63, 9.27, 50.85], [0.54, 9.27, 49.01], [4.11, 0.84, 48.99], [2.91, 0.84, 47.28], [1.72, 9.27, 47.3], [0.54, 9.27, 45.61], [4.09, 0.84, 45.61], [2.91, 0.84, 43.91], [1.72, 9.27, 43.91], [0.54, 9.27, 42.21], [4.09, 0.84, 42.21], [2.91, 0.84, 40.52], [1.72, 9.27, 40.52], [0.54, 9.27, 38.82], [4.09, 0.84, 38.82], [2.91, 0.84, 37.13], [1.72, 9.27, 37.13], [0.54, 9.27, 35.43], [4.09, 0.84, 35.43], [2.91, 0.84, 33.73], [1.72, 9.27, 33.73], [0.56, 9.29, 32.0], [4.07, 0.84, 31.98], [2.97, 0.84, 30.19], [1.71, 9.29, 30.25], [0.53, 9.17, 28.46], [4.08, 0.88, 28.38], [2.63, 4.21, 50.32], [1.63, 2.53, 50.85], [0.54, 2.53, 49.01], [4.11, 4.21, 48.99], [2.91, 4.21, 47.28], [1.72, 2.53, 47.3], [0.54, 2.53, 45.61], [4.09, 4.21, 45.61], [2.91, 4.21, 43.91], [1.72, 2.53, 43.91], [0.54, 2.53, 42.21], [4.09, 4.21, 42.21], [2.91, 4.21, 40.52], [1.72, 2.53, 40.52], [0.54, 2.53, 38.82], [4.09, 4.21, 38.82], [2.91, 4.21, 37.13], [1.72, 2.53, 37.13], [0.54, 2.53, 35.43], [4.09, 4.21, 35.43], [2.91, 4.21, 33.73], [1.72, 2.53, 33.73], [0.55, 2.49, 32.0], [4.11, 4.19, 32.11], [2.85, 4.18, 30.53], [1.72, 2.51, 30.26], [0.47, 2.63, 28.52], [4.02, 4.25, 28.91], [2.63, 7.58, 50.32], [1.63, 5.9, 50.85], [0.54, 5.9, 49.01], [4.11, 7.59, 48.99], [2.91, 7.59, 47.28], [1.72, 5.9, 47.3], [0.54, 5.9, 45.61], [4.09, 7.58, 45.61], [2.91, 7.58, 43.91], [1.72, 5.9, 43.91], [0.54, 5.9, 42.21], [4.09, 7.58, 42.21], [2.91, 7.58, 40.52], [1.72, 5.9, 40.52], [0.54, 5.9, 38.82], [4.09, 7.58, 38.82], [2.91, 7.58, 37.13], [1.72, 5.9, 37.13], [0.54, 5.9, 35.43], [4.09, 7.58, 35.43], [2.91, 7.58, 33.73], [1.72, 5.9, 33.73], [0.49, 5.91, 32.11], [4.1, 7.62, 32.05], [2.88, 7.61, 30.39], [1.76, 5.91, 30.5], [0.34, 5.89, 29.14], [4.01, 7.49, 28.67]], "relaxed_positions_A": [[2.09, 5.65, 6.89], [1.82, 7.7, 7.05], [1.06, 3.77, 6.75], [0.11, 7.46, 8.47], [2.24, 2.26, 8.14], [2.21, 9.01, 8.01], [0.25, 4.17, 8.07], [0.85, 5.67, 8.38], [1.59, 0.41, 7.86], [3.81, 9.07, 8.14], [3.36, 4.26, 8.01], [0.95, 3.33, 9.32], [1.42, 8.57, 9.44], [0.12, 0.09, 9.39], [2.31, 5.0, 9.67], [3.62, 6.71, 9.85], [3.43, 1.7, 9.76], [0.03, 2.77, 11.09], [2.36, 7.91, 11.08], [2.75, 0.95, 11.06], [4.37, 5.99, 11.11], [3.67, 4.49, 11.09], [3.48, 9.59, 11.07], [1.13, 0.96, 11.04], [1.24, 5.96, 11.12], [3.43, 1.65, 12.39], [3.68, 6.71, 12.39], [2.37, 5.06, 12.58], [0.0, 0.0, 12.58], [1.31, 8.46, 12.76], [1.06, 3.4, 12.76], [4.7, 7.32, 14.06], [2.41, 2.26, 14.06], [2.02, 9.16, 14.06], [0.35, 4.11, 14.06], [1.05, 5.61, 14.06], [1.32, 0.55, 14.06], [3.64, 9.19, 14.06], [3.47, 4.13, 14.06], [1.06, 3.4, 15.36], [1.31, 8.46, 15.36], [0.0, 0.0, 15.55], [2.37, 5.06, 15.55], [3.68, 6.71, 15.73], [3.43, 1.65, 15.73], [0.04, 2.8, 17.03], [2.33, 7.85, 17.03], [2.72, 0.95, 17.03], [4.39, 6.01, 17.03], [3.69, 4.51, 17.03], [3.42, 9.57, 17.03], [1.1, 0.93, 17.03], [1.27, 5.98, 17.03], [3.43, 1.65, 18.33], [3.68, 6.71, 18.33], [2.37, 5.06, 18.52], [0.0, 0.0, 18.52], [1.31, 8.46, 18.7], [1.06, 3.4, 18.7], [4.7, 7.32, 20.0], [2.41, 2.26, 20.0], [2.02, 9.16, 20.0], [0.35, 4.11, 20.0], [1.05, 5.61, 20.0], [1.32, 0.55, 20.0], [3.64, 9.19, 20.0], [3.47, 4.13, 20.0], [1.06, 3.4, 21.3], [1.31, 8.46, 21.3], [0.0, 0.0, 21.49], [2.37, 5.06, 21.49], [3.68, 6.71, 21.67], [3.43, 1.65, 21.67], [0.05, 2.78, 22.97], [2.31, 7.89, 23.03], [2.72, 0.96, 22.98], [4.38, 5.99, 22.96], [3.68, 4.49, 22.96], [3.42, 9.58, 22.99], [1.11, 0.94, 22.97], [1.25, 5.98, 23.0], [3.46, 1.71, 24.23], [3.66, 6.66, 24.28], [2.36, 5.03, 24.44], [4.71, 0.05, 24.56], [1.28, 8.45, 24.74], [1.07, 3.45, 24.69], [4.69, 7.43, 25.81], [2.46, 2.24, 25.9], [2.02, 9.29, 25.99], [0.34, 4.06, 26.01], [1.0, 5.58, 26.11], [1.41, 0.65, 25.8], [3.59, 9.09, 25.86], [3.46, 4.12, 25.95], [1.08, 3.16, 27.24], [1.32, 8.67, 27.34], [2.44, 5.34, 27.42], [2.64, 0.82, 50.38], [1.64, 9.25, 50.91], [0.54, 9.25, 49.06], [4.12, 0.82, 49.05], [2.91, 0.82, 47.34], [1.72, 9.25, 47.36], [0.55, 9.25, 45.66], [4.1, 0.82, 45.66], [2.92, 0.82, 43.97], [1.73, 9.25, 43.96], [0.55, 9.25, 42.27], [4.1, 0.82, 42.27], [2.92, 0.82, 40.57], [1.73, 9.25, 40.57], [0.55, 9.25, 38.88], [4.1, 0.82, 38.88], [2.92, 0.82, 37.18], [1.73, 9.25, 37.18], [0.55, 9.25, 35.48], [4.1, 0.82, 35.48], [2.92, 0.82, 33.79], [1.73, 9.25, 33.79], [0.57, 9.27, 32.05], [4.08, 0.81, 32.03], [2.99, 0.82, 30.23], [1.71, 9.27, 30.28], [0.54, 9.15, 28.47], [4.08, 0.87, 28.39], [2.64, 4.19, 50.38], [1.64, 2.5, 50.91], [0.54, 2.5, 49.06], [4.12, 4.19, 49.05], [2.91, 4.19, 47.34], [1.72, 2.51, 47.36], [0.55, 2.5, 45.66], [4.1, 4.19, 45.66], [2.92, 4.19, 43.97], [1.73, 2.5, 43.96], [0.55, 2.5, 42.27], [4.1, 4.19, 42.27], [2.92, 4.19, 40.57], [1.73, 2.5, 40.57], [0.55, 2.5, 38.88], [4.1, 4.19, 38.88], [2.92, 4.19, 37.18], [1.73, 2.5, 37.18], [0.55, 2.5, 35.48], [4.1, 4.19, 35.48], [2.92, 4.19, 33.79], [1.73, 2.5, 33.79], [0.56, 2.47, 32.06], [4.11, 4.16, 32.16], [2.85, 4.17, 30.6], [1.73, 2.48, 30.31], [0.51, 2.62, 28.57], [4.03, 4.22, 28.96], [2.64, 7.56, 50.38], [1.64, 5.88, 50.91], [0.54, 5.87, 49.06], [4.12, 7.56, 49.05], [2.91, 7.56, 47.34], [1.72, 5.88, 47.36], [0.55, 5.88, 45.66], [4.1, 7.56, 45.66], [2.92, 7.56, 43.97], [1.73, 5.88, 43.96], [0.55, 5.88, 42.27], [4.1, 7.56, 42.27], [2.92, 7.56, 40.57], [1.73, 5.88, 40.57], [0.55, 5.88, 38.88], [4.1, 7.56, 38.88], [2.92, 7.56, 37.18], [1.73, 5.88, 37.18], [0.55, 5.88, 35.48], [4.1, 7.56, 35.48], [2.92, 7.56, 33.79], [1.73, 5.88, 33.79], [0.48, 5.89, 32.17], [4.1, 7.6, 32.1], [2.89, 7.59, 30.44], [1.77, 5.89, 30.55], [0.31, 5.88, 29.23], [3.98, 7.46, 28.66]], "largest_force_eV_per_A": 0.059}, "notes_on_the_results": {"warnings": ["Mg₂SiO₄'s bare levels, and so the dipole, are those of its partly filled plane, and may be far from a real surface's. So may the line-up, where the crystals hardly bond."]}, "run_times": ["structure search with the learned potential PET-MAD and D3 (182 atoms): 457 s on 16 vCPUs (AMD EPYC).", "r²SCAN+rVV10 potentials and edges of a bulk crystal in our DFT code, 2 runs (2 to 28 atoms): 4 to 7 s each on 16 vCPUs (AMD EPYC, Intel Xeon).", "HSE06 band edges of a bulk crystal in our DFT code, 2 runs (2 to 28 atoms): 8 to 14 s each on 16 vCPUs (Intel Xeon).", "r²SCAN+rVV10 relaxation of a slab in our DFT code, 3 runs (84 to 182 atoms): 68 to 584 s each on 16 vCPUs (Intel Xeon).", "r²SCAN+rVV10 single point of a slab in our DFT code, 3 runs (84 to 182 atoms): 35 to 226 s each on 16 vCPUs (AMD EPYC, Intel Xeon)."]}